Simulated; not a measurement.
{"material": "amorphous Si₈₅Ti₉Y₆ oxide", "family": "silicate, aluminate and oxynitride glasses", "design": {"Al": 0, "Mg": 0, "Sr": 0, "La": 0, "Y": 6, "Sc": 0, "Ta": 0, "Ti": 9, "nitrogen": 0}, "nominal_atomic_percent": {"Si": 28.62, "Ti": 3.03, "Y": 2.02, "O": 66.33}, "method": "One small cell of this glass, which a learned potential quenched from the melt. r²SCAN in the DFT code relaxed the atoms without spin, in a cell whose volume the potential had set, and HSE06 was run on the result. A gap lies between a cell's highest filled and lowest empty levels at Γ, so tail and defect states count. The formation energy is from the elements' crystals and O₂ and N₂ molecules, with no correction. The quench is many orders of magnitude faster than any real melt's, and the glass has no hydrogen or pores, so a deposited film may be denser or lighter. This composition may crystallise or unmix when it is really melted.", "check_against_measurements": "None of these values has been checked against measurements.", "atoms_in_the_cell": {"O": 53, "Si": 23, "Ti": 2, "Y": 2}, "shows_crystalline_order": false, "formation_energy_ev_per_atom": -2.985, "r2scan_gap_ev": 3.651, "hse06_gap_ev": 4.977, "relaxation": {"converged": true, "steps": 9, "energy_change_ev": -0.116, "largest_force_left_ev_per_angstrom": 0.033}, "structure_from_the_learned_potential": {"cubic_cell_side_angstrom": 10.726, "positions_angstrom": {"O": [[8.111, 7.787, 3.208], [8.249, 5.314, 2.007], [0.443, 4.851, 6.056], [10.063, 6.73, 8.664], [7.794, 6.695, 5.51], [0.825, 7.376, 6.611], [10.278, 6.716, 4.406], [2.333, 6.36, 1.472], [10.066, 9.221, 7.897], [1.216, 4.456, 0.024], [6.734, 9.466, 9.592], [9.746, 10.014, 10.4], [0.306, 2.716, 4.466], [4.807, 5.304, 1.749], [5.189, 9.257, 2.849], [1.379, 2.151, 2.191], [9.196, 8.923, 5.268], [8.94, 0.712, 5.931], [1.433, 8.253, 9.103], [5.163, 8.487, 7.751], [2.105, 2.784, 6.282], [8.559, 5.061, 7.353], [4.669, 2.803, 7.334], [8.425, 4.354, 4.613], [4.632, 5.232, 4.29], [3.892, 3.065, 2.929], [3.345, 10.076, 9.887], [4.505, 7.647, 0.538], [7.14, 10.297, 4.414], [6.349, 4.482, 6.225], [4.488, 10.041, 5.575], [10.4, 6.37, 0.952], [3.452, 5.031, 6.63], [3.713, 0.703, 2.005], [3.211, 2.781, 0.369], [9.317, 3.002, 2.562], [2.15, 6.178, 4.622], [7.465, 7.268, 8.368], [2.533, 3.545, 8.654], [1.087, 0.131, 8.857], [10.146, 2.73, 6.939], [2.779, 9.418, 7.325], [8.165, 7.641, 0.611], [7.366, 9.622, 7.027], [3.658, 5.286, 10.211], [9.239, 0.958, 8.541], [8.409, 5.408, 10.059], [7.385, 2.342, 7.282], [5.829, 2.105, 5.102], [7.24, 10.192, 1.44], [6.506, 3.686, 2.931], [0.676, 4.612, 2.613], [4.045, 7.452, 5.747]], "Si": [[8.883, 7.488, 4.592], [0.217, 3.081, 2.912], [0.755, 6.284, 5.415], [6.058, 2.883, 6.467], [4.983, 4.317, 2.995], [2.666, 4.007, 10.168], [8.581, 6.096, 8.59], [7.784, 5.122, 5.918], [4.102, 8.863, 6.563], [3.85, 6.236, 0.81], [8.805, 6.138, 0.746], [10.251, 10.494, 8.916], [6.692, 8.672, 8.141], [8.893, 1.752, 7.173], [0.265, 7.869, 8.037], [3.614, 5.974, 5.316], [3.225, 3.533, 7.208], [2.247, 9.678, 8.828], [8.113, 4.057, 3.022], [2.996, 2.147, 1.85], [0.981, 5.487, 1.273], [0.572, 3.252, 5.95], [8.149, 10.074, 5.7]], "Ti": [[6.939, 9.172, 2.966], [8.119, 9.342, 0.095]], "Y": [[4.738, 9.722, 0.637], [4.887, 0.581, 4.031]]}}, "structure_relaxed_by_dft": {"cubic_cell_side_angstrom": 10.726, "positions_angstrom": {"O": [[7.991, 7.738, 3.264], [8.294, 5.307, 2.024], [0.398, 4.857, 6.033], [10.09, 6.682, 8.679], [7.843, 6.701, 5.589], [0.786, 7.376, 6.594], [10.262, 6.741, 4.377], [2.349, 6.344, 1.514], [10.026, 9.178, 7.91], [1.233, 4.455, 0.063], [6.759, 9.47, 9.537], [9.738, 10.002, 10.383], [0.334, 2.701, 4.469], [4.834, 5.326, 1.755], [5.223, 9.279, 2.837], [1.394, 2.174, 2.188], [9.185, 8.954, 5.213], [8.881, 0.737, 5.912], [1.425, 8.251, 9.085], [5.159, 8.426, 7.77], [2.104, 2.821, 6.309], [8.533, 5.026, 7.394], [4.666, 2.837, 7.339], [8.45, 4.381, 4.63], [4.594, 5.21, 4.295], [3.919, 3.062, 2.921], [3.355, 10.069, 9.829], [4.481, 7.679, 0.568], [7.134, 10.328, 4.356], [6.348, 4.482, 6.197], [4.562, 10.022, 5.621], [10.422, 6.387, 0.936], [3.424, 5.069, 6.655], [3.714, 0.705, 1.998], [3.245, 2.802, 0.376], [9.315, 2.981, 2.591], [2.134, 6.179, 4.624], [7.523, 7.278, 8.375], [2.533, 3.56, 8.68], [1.079, 0.109, 8.812], [10.149, 2.709, 6.939], [2.778, 9.379, 7.288], [8.172, 7.632, 0.614], [7.316, 9.587, 6.951], [3.653, 5.323, 10.226], [9.218, 0.926, 8.521], [8.41, 5.402, 10.086], [7.392, 2.384, 7.313], [5.848, 2.078, 5.143], [7.23, 10.167, 1.368], [6.526, 3.719, 2.968], [0.642, 4.62, 2.621], [4.059, 7.452, 5.714]], "Si": [[8.857, 7.497, 4.597], [0.225, 3.082, 2.918], [0.726, 6.293, 5.393], [6.059, 2.892, 6.479], [4.989, 4.325, 2.996], [2.682, 4.029, 10.19], [8.601, 6.077, 8.617], [7.796, 5.121, 5.943], [4.124, 8.833, 6.568], [3.856, 6.253, 0.832], [8.831, 6.139, 0.76], [10.241, 10.467, 8.897], [6.697, 8.646, 8.108], [8.877, 1.753, 7.173], [0.254, 7.847, 8.04], [3.596, 5.972, 5.318], [3.224, 3.57, 7.233], [2.246, 9.66, 8.793], [8.134, 4.059, 3.048], [3.014, 2.158, 1.843], [0.992, 5.494, 1.293], [0.572, 3.258, 5.955], [8.125, 10.085, 5.658]], "Ti": [[6.949, 9.196, 2.926], [8.121, 9.319, 0.038]], "Y": [[4.707, 9.755, 0.618], [4.885, 0.562, 4.07]]}}, "run_times": ["a learned potential's quench at 7 K/ps in LAMMPS, 4 melts to a run, 4 runs (398 to 401 atoms): 2,760 to 3,850 s each on 4 vCPUs (AMD EPYC).", "a learned potential's quench of 6 small cells in LAMMPS (80 atoms): 208 s on 4 vCPUs (AMD EPYC).", "r²SCAN relaxation, 6 runs (80 atoms): 38 to 82 s each on 16 vCPUs (Intel Xeon).", "r²SCAN single point, 6 runs (80 atoms): 7 to 19 s each on 16 vCPUs (Intel Xeon).", "HSE06 single point, 6 runs (80 atoms): 26 to 33 s each on 16 vCPUs (Intel Xeon)."]}